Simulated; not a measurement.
{"formula": "Zr2CuC", "space_group": "Cmcm", "property": "orbital make-up of the electronic states", "method": {"name": "r²SCAN, with Löwdin's projections of the states", "program": "our DFT code", "known_error": "In our tests on 61 crystals, our DFT code and VASP agreed within 0.05 eV on a centre and 1 point on a share nine times in ten, but another choice of orbitals often changes a share by 10 to 60% of itself, and typically moves a centre by 0.1 eV, or by 0.3 for an early metal's d and 0.7 for a metal's p."}, "notes": ["Our DFT code projects the states on free atoms' orbitals, made orthogonal by Löwdin's method, and our own script averages over energy, so counts and shares are approximate.", "A shell's centre is the mean energy of the middle 80% of its filled states, over all its element's atoms, and its marks are the means around their 10% and 90% points. Its count includes its share of the bonds, so a formally empty shell has one too.", "Energies are from the Fermi level, and states are counted down to −12 eV, or −17 for Zr 4d and C 2p. A shell may have gaps between its marks, so its centre is a mean and needn't be a level. Weight in a distant band can pull a mark far out, and the centre too.", "Densities of states are of both spins, and are converged to about 5%, except beside narrow peaks and in dips. Those at the Fermi level are averaged over about 0.1 eV, so beside a steep edge they take in its tail.", "The rest of the states lies in shells that aren't named, such as most elements' outer s, or in no orbital, as between the atoms. Most metals' empty p shells aren't projected on, so their neighbours' counts and shares take in part of that weight."], "structure": {"cell": {"a": 3.285, "b": 16.469, "c": 4.607}, "sites": [["Zr", "4c", 0, 0.0956, 0.25], ["Zr", "4c", 0, 0.2918, 0.25], ["Cu", "4c", 0, 0.4602, 0.25], ["C", "4c", 0, 0.6936, 0.25]], "relaxed_in": "r²SCAN", "starting_structure": "a guess, made by putting other elements into a known structure and scaling its cell"}, "values": {"filled_shells": {"Zr 4d": {"electrons_per_atom": 3.0, "centre_eV": -2.49, "lower_mark_eV": null, "upper_mark_eV": -0.4}, "Cu 3d": {"electrons_per_atom": 9.7, "centre_eV": -3.18, "lower_mark_eV": -3.9, "upper_mark_eV": -2.4}, "C 2p": {"electrons_per_atom": 3.3, "centre_eV": -3.15, "lower_mark_eV": -4.6, "upper_mark_eV": -2.0}}, "states_at_the_fermi_level_per_eV_per_atom": 0.6, "mean_states_per_eV_per_atom_in_ranges_from_the_fermi_level": {"−1.5 to 0 eV": 0.5, "−0.3 to 0 eV": 0.49, "0 to 0.3 eV": 0.56, "0 to 1.5 eV": 0.51}, "shares_at_the_fermi_level_percent": {"Zr 4d": 71, "C 2p": 5, "Cu 3d": 4, "the rest": 20}, "states_at_the_fermi_level_per_eV_per_atom_of_its_element": {"Zr 4d": 0.85, "Cu 3d": 0.098, "C 2p": 0.13}}, "ground_state": {"method": "r²SCAN", "program": "our DFT code", "energy_above_hull_meV_per_atom": 46, "magnetic_order": "none"}, "notes_on_the_results": {"notes": ["Part of Zr 4d lies far down, among the s bands, which pull its lower mark down to −6.6 eV, so that isn't given as a value.", "Within 1.5 eV of the Fermi level the density of states, per eV and atom and averaged over about 0.1 eV, is highest (0.73) at −0.55 eV. It stays above half of that from −1.18 to −0.33 eV. Within 1.5 eV of the Fermi level it is lowest (0.20) at −1.40 eV."]}, "run_times": {"this_property": ["Our DFT code, r²SCAN single point with density of states (8 atoms, 968 k-points, 5,600-point k-mesh for the density of states): 35 s on 16 vCPUs (AMD EPYC)."]}}